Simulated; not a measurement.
{"series": "Adsorption of the fluorocarbons on bare monoclinic HfO₂(-111)", "what_changes": "the carbon frame", "about": "These values are gathered from the members' own records, and the series may have further members that aren't given here. A pair of members is compared in the methods that have both. The methods disagree on it if two put it in opposite orders, each by more than any stated margin, and it's otherwise too close to tell if one is within that margin. Signs are counted likewise. A percentage is null where the mean size is within the margin. Agreement between methods doesn't show that they're right.", "quantities": [{"quantity": "adsorption energy, in eV", "methods_and_checks": ["Plane-wave PAW DFT, with one adsorbate in a periodic slab's cell. A learned potential proposed the poses, r²SCAN+rVV10 relaxed the best, and the other functionals took its lowest structure, which they relaxed again on metals and left as it was elsewhere, so another form may be lower in them. Each value is for the lowest structure found in which the adsorbate stays whole, counted from the clean slab and the free adsorbate, and is negative for binding. A member that reacted in every start, or in effect in its lowest structure, is missing. Reactions weren't searched for and no barrier was calculated, so a member with no remark on a lower product may be only metastable too. Members can also differ in their cell, as each one's coverage shows, and unlike surfaces in their slab's thickness and in how fully they're ended."], "members": [{"member": "CF4", "note": "0.8 per nm²; F bonded to the surface's Hf at 2.62 Å; its class is unchecked against measurements", "r²SCAN+rVV10": -0.43, "rev-vdW-DF2": -0.26, "RPBE-D3": -0.12, "HSE06-D3": -0.28, "ωB97M-V": -0.42}, {"member": "C4F6", "note": "0.8 per nm²; C bonded to the surface's Hf at 2.39 Å; the search also met a lower product of a reaction, at -2.99 eV in r²SCAN+rVV10; its class is unchecked against measurements", "r²SCAN+rVV10": -2.05, "rev-vdW-DF2": -1.53, "RPBE-D3": -1.08, "HSE06-D3": -1.85, "ωB97M-V": -2.19}, {"member": "C4F8", "note": "0.8 per nm²; F bonded to the surface's Hf at 2.61 Å; its class is unchecked against measurements", "r²SCAN+rVV10": -0.68, "rev-vdW-DF2": -0.41, "RPBE-D3": -0.22, "HSE06-D3": -0.51, "ωB97M-V": -0.67}], "agreement": {"margin": 0.05, "all methods": {"on_each_member's_sign": {"agree": 3, "disagree": 0}, "on_each_pair's_order": {"agree": 3, "disagree": 0}}, "rev-vdW-DF2 against r²SCAN+rVV10": {"on_each_member's_sign": {"agree": 3, "disagree": 0}, "on_each_pair's_order": {"agree": 3, "disagree": 0}, "mean_difference": 0.32, "mean_absolute_difference_as_percent_of_the_mean_size": 30.4, "mean_absolute_difference_in_changes_between_members_as_percent_of_their_mean_size": 21.6}, "RPBE-D3 against r²SCAN+rVV10": {"on_each_member's_sign": {"agree": 3, "disagree": 0}, "on_each_pair's_order": {"agree": 3, "disagree": 0}, "mean_difference": 0.58, "mean_absolute_difference_as_percent_of_the_mean_size": 55.1, "mean_absolute_difference_in_changes_between_members_as_percent_of_their_mean_size": 40.7}, "HSE06-D3 against r²SCAN+rVV10": {"on_each_member's_sign": {"agree": 3, "disagree": 0}, "on_each_pair's_order": {"agree": 3, "disagree": 0}, "mean_difference": 0.173, "mean_absolute_difference_as_percent_of_the_mean_size": 16.5, "mean_absolute_difference_in_changes_between_members_as_percent_of_their_mean_size": 3.1}, "ωB97M-V against r²SCAN+rVV10": {"on_each_member's_sign": {"agree": 3, "disagree": 0}, "on_each_pair's_order": {"agree": 3, "disagree": 0}, "mean_difference": -0.04, "mean_absolute_difference_as_percent_of_the_mean_size": 5.1, "mean_absolute_difference_in_changes_between_members_as_percent_of_their_mean_size": 9.3}}}]}